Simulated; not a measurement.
{"subject": "Segregation of S to the Σ9 (114)[1-10] symmetric tilt boundary of Cu (fcc)", "series": ["Guests at the Σ9 (114)[1-10] symmetric tilt boundary of Cu (fcc), in which the guest changes", "S at the grain boundaries of Cu (fcc), in which the boundary changes", "S at the Σ9 (114)[1-10] symmetric tilt boundary of fcc metals, in which the host changes"], "method": "Plane-wave PAW r²SCAN, at a cutoff of 450 eV, with no spin–orbit coupling, zero-point energy or entropy. The periodic cell has 216 sites and one guest for every 1.08 nm² of the boundary, 10.1 Å from its images. Its size is fixed, and its second boundary, whose atoms are held, is 11.5 Å away. The learned potential PET-MAD proposed forms at the boundary from 66 starts. r²SCAN relaxed 8 of those forms, mostly the likeliest to be lowest. The perfect crystal, in a cell of 108 sites, was searched likewise. The starts had the guest both on sites and in holes, and an atom that it replaces goes to the perfect crystal. A guest beside a vacancy wasn't tried, and a large one may lie lower there. Relaxations ran to 0.015 eV/Å, looser than the program's default, on 4 k-points with a Gaussian smearing of 0.25 eV. Each energy is a single point on 24 k-points, at a smearing of 0.15 eV, with a search for lower electronic states, extrapolated to no smearing. In those the program solves a few k-points and interpolates to the rest, which isn't its default, and the search's trials take a coarser mesh. The other cells' meshes are about as dense. The other methods are such single points on r²SCAN's lowest structures, scaled to their own volume of Cu: PBEsol (360 eV, lengths × 0.9964) and RPBE (360 eV, lengths × 1.0269). Neighbours are an element's atoms up to 1.25 times as far as its nearest. A segregation energy is a form's energy less that of the guest's lowest form in the perfect crystal, so a negative one means that the boundary binds it. Whether the guest would dissolve or precipitate isn't tested.", "known_errors": "In our tests on 14 cases in metals, twice the area moved the lowest segregation energy by 0.04 eV on average (6% of the mean size, and at most 0.20 eV), and the change in the work of separation by 0.05 eV on average (5% of the mean size, and at most 0.39 eV). Harder searches on other potentials found a form over 0.05 eV lower, in the bulk or at the boundary, in none of 40 random cases, and on the faces in 1 of 40.", "lab_check": "This sort missed its lab check, of segregation energies in metals. Differences between guests' enthalpies in one metal were off by 0.43 eV, or 139% of their measured size. The median of three of our higher-energy boundaries stood for a polycrystal. Ours is the lowest site's energy at 0 K, while a measurement is made hot, and averages over many sites.", "clean_boundary": {"method": "r²SCAN", "crystal": "fcc", "sigma": 9, "disorientation_deg": 38.94, "energy_J_m2": 0.664, "excess_volume_A": 0.12, "work_of_separation_J_m2": 3.12, "roomiest_hole_radius_A": 1.9, "roomiest_hole_radius_in_the_bulk_A": 1.79, "repeat_in_coincidence_cells": 1, "found_by": "A search of 12,279 trials on interatomic potentials, ranked by the learned PET-MAD, varied the grains' slide, the boundary's number of atoms and its repeat, at the crystal's composition. r²SCAN relaxed the lowest candidates, and this is the lowest of those that ended soundly, or the simplest that ties with it."}, "in_the_perfect_crystal": [{"form": "in place of Cu", "r²SCAN": {"site_without_the_guest": {"neighbours": "12 Cu at a mean 2.53 Å", "Voronoi_volume_A3": 11.4}, "guest_to_neighbours_A": {"Cu": [2.55, 2.55, 2.55, 2.56, 2.56, 2.56, 2.56, 2.56, 2.57, 2.57, 2.57, 2.57]}, "guest_Voronoi_volume_A3": 11.9, "largest_move_of_the_host_A": 0.04, "guest_Bader_charge_e": -0.75}}, {"form": "interstitial", "r²SCAN": {"nearest_site_of_the_clean_cell_A": 1.5, "guest_to_neighbours_A": {"Cu": [2.08, 2.12, 2.13, 2.14, 2.16, 2.23]}, "guest_Voronoi_volume_A3": 9.6, "largest_move_of_the_host_A": 0.58, "guest_Bader_charge_e": -0.8, "above_the_lowest_eV": 1.96}}], "at_the_boundary": [{"form": "in place of Cu, 0.6 Å from the plane", "such_places_per_nm2": 7.37, "r²SCAN": {"site_without_the_guest": {"neighbours": "11 Cu at a mean 2.51 Å", "Voronoi_volume_A3": 11.6}, "guest_to_neighbours_A": {"Cu": [2.39, 2.39, 2.45, 2.45, 2.46, 2.46, 2.58, 2.59, 2.6, 2.61, 2.88]}, "guest_Voronoi_volume_A3": 11.8, "largest_move_of_the_host_A": 0.16, "guest_Bader_charge_e": -0.76, "segregation_energy_eV": -0.51}}, {"form": "in place of Cu, 1.0 Å from the plane", "such_places_per_nm2": 7.37, "r²SCAN": {"site_without_the_guest": {"neighbours": "12 Cu at a mean 2.55 Å", "Voronoi_volume_A3": 11.6}, "guest_off_that_site_A": 0.44, "guest_to_neighbours_A": {"Cu": [2.39, 2.39, 2.4, 2.4, 2.43, 2.44, 2.57, 2.6, 2.62]}, "guest_Voronoi_volume_A3": 12.1, "largest_move_of_the_host_A": 0.16, "guest_Bader_charge_e": -0.77, "segregation_energy_eV": -0.36}}, {"form": "in place of Cu, on the plane", "such_places_per_nm2": 7.37, "r²SCAN": {"site_without_the_guest": {"neighbours": "12 Cu at a mean 2.54 Å", "Voronoi_volume_A3": 11.5}, "guest_off_that_site_A": 0.45, "guest_to_neighbours_A": {"Cu": [2.37, 2.38, 2.39, 2.4, 2.4, 2.41, 2.6, 2.62, 2.85, 2.86]}, "guest_Voronoi_volume_A3": 12.1, "largest_move_of_the_host_A": 0.14, "guest_Bader_charge_e": -0.77, "segregation_energy_eV": -0.29}}, {"form": "in place of Cu, 1.6 Å from the plane (the tightest site)", "such_places_per_nm2": 7.37, "r²SCAN": {"site_without_the_guest": {"neighbours": "12 Cu at a mean 2.52 Å", "Voronoi_volume_A3": 11.3}, "guest_to_neighbours_A": {"Cu": [2.43, 2.43, 2.45, 2.46, 2.49, 2.49, 2.58, 2.59, 2.61, 2.61, 2.7, 2.94]}, "guest_Voronoi_volume_A3": 11.7, "largest_move_of_the_host_A": 0.17, "guest_Bader_charge_e": -0.77, "segregation_energy_eV": -0.27}}, {"form": "in place of Cu, 2.1 Å from the plane", "such_places_per_nm2": 7.37, "r²SCAN": {"site_without_the_guest": {"neighbours": "11 Cu at a mean 2.50 Å", "Voronoi_volume_A3": 11.5}, "guest_to_neighbours_A": {"Cu": [2.43, 2.43, 2.45, 2.5, 2.51, 2.53, 2.53, 2.56, 2.57, 2.58, 2.59]}, "guest_Voronoi_volume_A3": 11.8, "largest_move_of_the_host_A": 0.07, "guest_Bader_charge_e": -0.75, "segregation_energy_eV": -0.27}}, {"form": "in place of Cu, 3.0 Å from the plane", "such_places_per_nm2": 7.37, "r²SCAN": {"site_without_the_guest": {"neighbours": "11 Cu at a mean 2.49 Å", "Voronoi_volume_A3": 11.4}, "guest_to_neighbours_A": {"Cu": [2.46, 2.47, 2.47, 2.5, 2.5, 2.51, 2.51, 2.51, 2.53, 2.58, 2.58]}, "guest_Voronoi_volume_A3": 11.7, "largest_move_of_the_host_A": 0.06, "guest_Bader_charge_e": -0.75, "segregation_energy_eV": -0.21}}, {"form": "in place of Cu, 2.0 Å from the plane (the roomiest site)", "such_places_per_nm2": 7.37, "r²SCAN": {"site_without_the_guest": {"neighbours": "13 Cu at a mean 2.64 Å", "Voronoi_volume_A3": 12.6}, "guest_off_that_site_A": 0.48, "guest_to_neighbours_A": {"Cu": [2.4, 2.41, 2.41, 2.41, 2.58, 2.58, 2.59, 2.65]}, "guest_Voronoi_volume_A3": 13.2, "largest_move_of_the_host_A": 0.13, "guest_Bader_charge_e": -0.74, "segregation_energy_eV": -0.18}}], "lowest_form": {"segregation_energy_eV": {"r²SCAN": -0.51, "PBEsol": -0.49, "RPBE": -0.41}, "agreement": "The methods agree on the sign. In r²SCAN, PBEsol and RPBE the boundary binds the guest. They span 0.10 eV, or 20% of the largest."}, "cohesion": {"method": "The cell is parted at the weakest cut that was found for the clean boundary (others may be as weak) by 13 Å of vacuum, with a dipole correction, and relaxed. The change in the work of separation is the guest's energy on the faces less that in its lowest form at the boundary (Rice and Wang's measure), so a positive one strengthens it and a negative one embrittles it. This is ideal brittle parting, with no plasticity, and it matters only as far as the guest gathers there. r²SCAN relaxed 4 of the potential's forms on the faces.", "lab_check": "This sort passed its lab check, of the sign of a guest's effect on cohesion in metals. Most of those measurements are loose, and the size of the change is unchecked.", "with_the_guest_in_its_lowest_form_on_or_just_under_either_face": {"form": "added, 0.4 Å beneath the outermost plane of a face, though open to the vacuum", "r²SCAN": {"guest_to_neighbours_A": {"Cu": [2.29, 2.29, 2.31, 2.31, 2.81]}, "largest_move_of_the_host_A": 0.1, "guest_Bader_charge_e": -0.73, "change_in_work_function_eV": 0.05, "segregation_energy_eV": -2.55}, "change_in_work_of_separation_eV_per_guest": {"r²SCAN": -2.04, "PBEsol": -1.85, "RPBE": -1.8}, "at_this_coverage": {"r²SCAN": {"J_m2": -0.3, "percent_of_the_clean_work": -9.7}}, "agreement": "The methods agree on the sign. In r²SCAN, PBEsol and RPBE it lowers the work of separation of the boundary. They span 0.24 eV, or 12% of the largest."}, "with_the_guest_left_where_that_cut_finds_it": {"form": "in place of Cu, 0.2 Å beneath the outermost plane of a face", "r²SCAN": {"site_without_the_guest": {"neighbours": "8 Cu at a mean 2.53 Å"}, "guest_off_that_site_A": 0.73, "guest_to_neighbours_A": {"Cu": [2.29, 2.29, 2.45, 2.47, 2.47]}, "largest_move_of_the_host_A": 0.22, "guest_Bader_charge_e": -0.78, "change_in_work_function_eV": -0.01, "segregation_energy_eV": -1.89}, "change_in_work_of_separation_eV_per_guest": {"r²SCAN": -1.37, "PBEsol": -1.17, "RPBE": -1.17}, "at_this_coverage": {"r²SCAN": {"J_m2": -0.2, "percent_of_the_clean_work": -6.5}}, "agreement": "The methods agree on the sign. In r²SCAN, PBEsol and RPBE it lowers the work of this parting, which isn't the easiest. They span 0.20 eV, or 15% of the largest."}}, "structure": {"about": "The lowest form at the boundary, relaxed in r²SCAN, in Å, from the guest outwards. The boundary is normal to z.", "cell": [[10.113, 0.0, 0.0], [5.057, 10.727, 0.0], [0.0, 0.0, 22.992]], "atoms": "S 0.00 0.00 0.00; Cu -1.26 -1.27 1.58; Cu 1.27 -1.26 1.58; Cu 0.01 1.90 -1.55; Cu -1.27 2.00 0.64; Cu 1.28 2.00 0.64; Cu 0.01 -0.41 -2.43; Cu -2.58 -0.01 -0.04; Cu 2.59 -0.01 -0.05; Cu -1.28 -2.01 -1.04; Cu 1.29 -2.01 -1.03; Cu 0.01 0.85 2.75; Cu 0.01 -3.39 0.53; Cu -2.55 1.90 -1.58; Cu 2.56 1.90 -1.58; Cu -2.55 -0.40 -2.47; Cu 2.56 -0.40 -2.47; Cu -2.53 0.81 2.62; Cu 2.55 0.81 2.63; Cu 0.00 3.40 2.18; Cu 0.00 -1.53 3.74; Cu 0.01 4.05 -0.42; Cu -1.26 1.38 -3.64; Cu 1.27 1.38 -3.64; Cu 0.01 -2.83 -3.01; Cu -2.52 -3.35 0.55; Cu 2.54 -3.34 0.55; Cu -3.79 -1.30 1.60; Cu 3.80 -1.30 1.60; Cu -3.79 2.02 0.62; Cu 3.80 2.02 0.62; Cu -3.79 -1.97 -1.01; Cu 3.80 -1.97 -1.01; Cu -1.25 -3.44 2.71; Cu 1.27 -3.44 2.71; Cu -2.52 3.40 2.17; Cu -1.26 3.80 -2.57; Cu -1.26 -1.09 -4.45; Cu 1.26 -1.09 -4.45; Cu -2.52 -1.54 3.73; Cu 1.27 3.80 -2.57; Cu 2.53 3.40 2.17; Cu 2.53 -1.54 3.73; Cu -2.52 4.05 -0.43; Cu 2.53 4.05 -0.43; Cu -2.53 -2.83 -3.02; Cu 2.54 -2.82 -3.02; Cu -1.26 -4.58 -1.44; Cu 1.28 -4.58 -1.43; Cu -5.05 0.00 -0.02; Cu -1.27 2.56 4.18; Cu 1.28 2.56 4.18; Cu -1.27 0.25 4.91; Cu 1.27 0.25 4.91; Cu -3.79 1.39 -3.65; Cu 3.80 1.39 -3.65; Cu 5.06 1.90 -1.57; Cu -5.05 -0.39 -2.45; Cu 0.00 3.23 -4.67; Cu 0.00 0.69 -5.67; Cu 5.06 0.80 2.61; Cu -3.79 -3.46 2.73; Cu 3.80 3.82 -2.58; Cu -3.80 -1.09 -4.49; Cu 3.80 -1.09 -4.48; Cu -5.05 -3.35 0.55; Cu -3.79 -4.57 -1.43; Cu -3.79 2.56 4.17; Cu 3.80 2.56 4.17; Cu -3.79 0.26 4.90; Cu 3.80 0.26 4.90; Cu -2.52 3.24 -4.66; Cu 2.53 3.24 -4.66; Cu 0.00 -3.97 4.80; Cu -2.52 0.69 -5.67; Cu 2.53 0.69 -5.67; Cu -1.26 4.98 3.61; Cu 1.27 4.98 3.61; Cu 1.27 -3.40 -5.17; Cu -1.26 -3.40 -5.17; Cu -1.26 -2.12 5.83; Cu 1.26 -2.12 5.83; Cu 0.00 -5.12 -3.74; Cu 5.06 3.41 2.17; Cu -5.05 -1.55 3.75; Cu 5.06 4.06 -0.43; Cu -5.05 -2.83 -3.01; Cu 0.00 1.98 6.35; Cu 3.79 5.35 1.19; Cu -3.79 -5.36 1.19; Cu -2.52 -3.97 4.80; Cu 2.53 -3.97 4.80; Cu 0.00 -1.68 -6.60; Cu -2.53 -5.12 -3.73; Cu 2.54 -5.12 -3.72; Cu 0.00 -0.34 7.04; Cu 0.00 4.29 5.63; Cu -2.53 1.97 6.34; Cu 2.53 1.97 6.34; Cu 3.79 4.99 3.61; Cu -3.79 -3.40 -5.18; Cu -3.79 -2.11 5.83; Cu 3.79 -2.11 5.83; Cu 1.26 2.55 -6.69; Cu -1.26 2.55 -6.69; Cu 2.53 -1.68 -6.61; Cu -2.52 -1.68 -6.61; Cu 2.53 -0.34 7.04; Cu -2.53 -0.34 7.04; Cu -2.53 4.29 5.63; Cu 2.53 4.29 5.63; Cu 5.06 3.24 -4.67; Cu 5.06 0.69 -5.68; Cu -6.31 -3.46 2.73; Cu 6.32 3.82 -2.58; Cu -1.26 5.01 -5.87; Cu 1.27 5.01 -5.87; Cu 1.26 0.12 -7.76; Cu -1.26 0.12 -7.76; Cu -6.31 -4.57 -1.43; Cu -5.05 -3.97 4.81; Cu -3.79 2.55 -6.69; Cu 3.79 2.55 -6.69; Cu -5.05 -5.12 -3.73; Cu 0.00 -2.81 7.86; Cu 0.00 -3.97 -7.34; Cu 5.06 1.98 6.34; Cu 1.26 -4.66 6.83; Cu -1.26 -4.66 6.83; Cu -6.31 -5.36 1.19; Cu 6.34 5.35 1.19; Cu -5.06 -1.69 -6.63; Cu 3.79 5.02 -5.88; Cu 3.79 0.12 -7.76; Cu -3.79 0.12 -7.76; Cu -5.06 -0.34 7.04; Cu 5.06 4.29 5.63; Cu 1.26 3.69 7.78; Cu -1.27 3.69 7.78; Cu 1.26 1.40 8.51; Cu -1.27 1.40 8.51; Cu 2.53 -2.81 7.86; Cu -2.53 -2.81 7.86; Cu 2.52 -3.97 -7.34; Cu -2.53 -3.97 -7.34; Cu 6.33 4.99 3.61; Cu -6.32 -3.40 -5.17; Cu 0.00 4.32 -7.89; Cu 0.00 2.03 -8.77; Cu -3.79 -4.66 6.83; Cu 1.26 -1.04 9.05; Cu -1.27 -1.04 9.05; Cu 1.26 -2.23 -8.90; Cu -1.27 -2.23 -8.90; Cu -2.53 4.32 -7.89; Cu 2.53 4.32 -7.89; Cu 2.53 2.03 -8.77; Cu -2.53 2.03 -8.77; Cu 3.79 3.69 7.78; Cu 3.79 1.40 8.51; Cu -3.80 1.40 8.51; Cu -5.06 -2.81 7.85; Cu -5.06 -3.98 -7.34; Cu 3.79 -1.04 9.05; Cu -3.80 -1.04 9.05; Cu 0.00 -0.13 -9.90; Cu 3.79 -2.23 -8.90; Cu -3.80 -2.23 -8.90; Cu 6.33 5.02 -5.88; Cu 2.52 -0.13 -9.90; Cu -2.53 -0.13 -9.90; Cu 5.06 4.32 -7.89; Cu 5.06 2.03 -8.77; Cu 0.00 -5.24 8.92; Cu -6.32 -4.66 6.83; Cu 0.00 0.53 10.49; Cu 0.00 3.14 10.07; Cu 1.26 -3.33 9.93; Cu -1.27 -3.33 9.93; Cu 1.26 -4.84 -9.33; Cu -1.27 -4.84 -9.33; Cu 2.53 -5.24 8.92; Cu -2.53 -5.24 8.92; Cu 6.32 3.69 7.78; Cu 2.52 0.53 10.49; Cu -2.53 0.53 10.49; Cu 2.52 3.14 10.07; Cu -2.53 3.14 10.07; Cu 0.00 3.93 -10.31; Cu -5.06 -0.13 -9.90; Cu -3.80 -3.33 9.93; Cu -3.80 -4.84 -9.33; Cu 1.26 1.91 -10.95; Cu -1.27 1.91 -10.95; Cu 2.52 3.93 -10.31; Cu -2.53 3.93 -10.31; Cu 0.00 -3.45 -10.88; Cu -5.06 -5.24 8.92; Cu 1.26 -1.43 11.47; Cu -1.27 -1.43 11.47; Cu 5.05 0.53 10.49; Cu 2.53 -3.45 -10.88; Cu -2.53 -3.45 -10.88; Cu 5.05 3.14 10.07; Cu 3.79 1.91 -10.95; Cu -3.80 1.91 -10.95; Cu 5.05 3.93 -10.31; Cu 3.79 -1.43 11.47; Cu -3.80 -1.43 11.47; Cu -6.32 -3.33 9.93; Cu -6.32 -4.84 -9.33; Cu 1.26 5.23 11.06; Cu -1.27 5.23 11.06; Cu -5.06 -3.45 -10.88; Cu 3.79 5.23 11.06; Cu 6.32 5.23 11.06"}, "run_times": ["relaxations with the learned potential PET-MAD, which propose the guest's sites, 3 runs (108 to 216 atoms): 130 to 893 s each on 16 vCPUs (AMD EPYC).", "r²SCAN relaxation, 4 runs (108 to 109 atoms): 79 to 245 s each on 8 vCPUs (AMD EPYC).", "r²SCAN single point, with a search for lower electronic states, in the DFT code (108 atoms): 354 s on 16 vCPUs (AMD EPYC).", "r²SCAN single point, with a search for lower electronic states, in the DFT code, 14 runs (108 to 217 atoms): 29 to 89 s each on one H200.", "PBEsol stresses of the perfect crystal, for its lattice, in the DFT code (1 atoms): 4 s on 16 vCPUs (AMD EPYC).", "PBEsol single point, with a search for lower electronic states, in the DFT code, 2 runs (108 atoms): 319 to 324 s each on 8 vCPUs (AMD EPYC).", "RPBE stresses of the perfect crystal, for its lattice, in the DFT code (1 atoms): 5 s on 16 vCPUs (AMD EPYC).", "RPBE single point, with a search for lower electronic states, in the DFT code, 2 runs (108 atoms): 350 to 466 s each on 8 vCPUs (AMD EPYC).", "r²SCAN relaxation, 11 runs (216 to 217 atoms): 168 to 516 s each on 16 vCPUs (AMD EPYC, Intel Xeon).", "PBEsol single point, with a search for lower electronic states, in the DFT code, 5 runs (216 to 217 atoms): 35 to 44 s each on one H200.", "RPBE single point, with a search for lower electronic states, in the DFT code, 5 runs (216 to 217 atoms): 36 to 43 s each on one H200.", "r²SCAN relaxation, 6 runs (216 to 217 atoms): 14 to 21 s each on one H200."]}